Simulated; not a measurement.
{"material": "Pnma SrCaSn(001) on P6₃mc CdSe(0001)A", "family": "junctions of semiconductors and insulators", "design": {"substrate": "CdSe", "film": "SrCaSn", "fit": 1}, "method": "One abrupt interface between two stoichiometric slabs in vacuum, at 0 K, with the film strained to the substrate. Indices are on the axes of each space group's standard setting. Each crystal was relaxed beforehand in r²SCAN+rVV10 in VASP. The learned potential PET-MAD ranked its faces and endings, and with D3 chose the arrangement, and but for magnetic metals and some other magnets set the film's thinning and inner displacements and each slab's far face, which DFT holds as they are. r²SCAN+rVV10 in our DFT code (PAW, 480 eV, dipole correction) relaxed up to 6 Å on each side of the interface, and the same atoms of each slab alone, for up to three pairs of endings. The values are those of the pair with the highest work of separation less the cost of its two cuts, which is the potential's less what the bare slabs gain in DFT. Band edges are those of the unstrained bulk crystals in HSE06, plus any spin–orbit shift from r²SCAN in VASP, lined up by the atoms' potentials in each slab's middle, and followed to the interface along any field there.", "check_against_measurements": {"summary": "The valence offsets were compared with published measurements on 103 pairs, whatever face was measured, and the conduction offsets on 40, many of them derived from measured gaps. They were 0.91 and 0.93 eV off (root mean square). Half of the valence offsets were within 0.38 eV, but 19 missed by over 1 eV, and the worst by 3.9 eV. Sorted afterwards, those with a face that is said to be made neutral by a partly filled plane, or with a warning of a field, did no better than predicting no change, and those with a gap of over 6 eV were about 1.2 eV off. The work and the dipole are unchecked. About a fifth of the library was added after this comparison: most of its magnets, ordered alloys and semimetals, every crystal of over 24 atoms, and those with Pr, Nd or a noble gas.", "properties": {"valence offset": {"bar": "missed, with a mean error in a change of 0.92 eV, against a bar of 0.35 and 1.76 for predicting no change", "least_change_taken_as_resolved": "0.95 eV"}, "conduction offset": {"bar": "missed, with a mean error in a change of 0.70 eV, against a bar of 0.35 and 1.42 for predicting no change", "least_change_taken_as_resolved": "0.95 eV"}}}, "warnings": ["Nothing tests how far the two crystals would react in time, or whether this interface could be grown. Other faces, endings or oxygen contents can give very different values."], "caution": "Some of these results are doubtful; see the notes after them.", "substrate": {"formula": "CdSe", "space_group": "P6_3mc", "lattice_lengths_A": [4.328, 4.328, 7.049], "face": "(0001)A", "cells_in_the_ending": 4, "outer_planes_before_relaxing": "Cd₃, Se₄ at 0.9 Å", "on_the_relaxed_bare_face": "each element's outermost atom lies at a depth of 0.0 Å for Se and 0.0 Å for Cd", "hse06_gap_eV": 1.46, "r2scan_rvv10_gap_without_spin_orbit_coupling_eV": 1.08, "spin_orbit_coupling_included": true, "bare_ionisation_energy_eV": 5.75, "bare_electron_affinity_eV": 4.29}, "film": {"formula": "SrCaSn", "space_group": "Pnma", "lattice_lengths_A": [8.417, 5.141, 9.607], "face": "(001)", "cells_in_the_ending": 1, "outer_planes_before_relaxing": "Sr, Sn at 0.7 Å, Ca at 1.1 Å, Ca at 2.4 Å", "on_the_relaxed_bare_face": "each element's outermost atom lies at a depth of 0.0 Å for Sr, 0.7 Å for Sn and 0.8 Å for Ca", "note": "The lattice lengths are the unstrained crystal's, and the bare levels the strained film's.", "hse06_gap_eV": 0.62, "r2scan_rvv10_gap_without_spin_orbit_coupling_eV": 0.57, "spin_orbit_coupling_included": true, "bare_ionisation_energy_eV": 2.78, "bare_electron_affinity_eV": 2.16}, "fit": "3 cells of SrCaSn(001) on 8 of CdSe(0001)A, with [100] along [11-20], in 129.8 Å² and 202 atoms; the film is strained by +2.9% and −2.8% in the plane and +0.5% along its normal", "values": {"valence_offset_eV": 1.86, "conduction_offset_eV": 1.02, "work_of_separation_J_per_m2": 1.12, "shortest_distance_across_A": 2.76, "interface_dipole_eV": -1.11, "alignment": "a broken gap (type III), with the lower conduction edge in CdSe and the higher valence edge in SrCaSn"}, "standard_errors": {"valence_offset_eV": 0.2, "conduction_offset_eV": 0.2, "interface_dipole_eV": 0.2}, "definitions": {"valence_offset_eV": "The film's valence edge less the substrate's.", "conduction_offset_eV": "The film's conduction edge less the substrate's.", "work_of_separation_J_per_m2": "The energy to part the interface into two relaxed slabs, with the film still strained.", "shortest_distance_across_A": "The shortest distance between an atom of the substrate and one of the film.", "interface_dipole_eV": "How far joining raises the film's levels against the substrate's, from where a common vacuum level puts them.", "standard_errors": "Rough allowances for tied endings, a field in a slab, charge in r²SCAN's bands or a semimetal's gap on the k-mesh. They aren't statistical, and leave out the method's own error."}, "search": ["the learned potential PET-MAD, with D3's dispersion, relaxed 32 placings of 2 pairs of endings, and has a work of separation of 1.18 J/m² for this one", "CdSe(0001)A is made neutral by a partly filled outer plane, and ends, before relaxing and in 4 cells of its face, in Cd₃, Se₄ at 0.9 Å", "SrCaSn ends, before relaxing and in one cell of its face, in Sr, Sn at 0.7 Å, Ca at 1.1 Å, Ca at 2.4 Å"], "other_endings": ["in the same DFT with CdSe ending in Se, Cd₄ at 2.7 Å, which ranks 0.16 J/m² behind: valence offset +1.75 eV, conduction offset +0.91 eV, dipole −1.65 eV and work of separation 1.12 J/m², with a bare ionisation energy of 6.19 eV for CdSe and Ca–Se nearest across (its joined cell's furthest atom, of Cd, moved 2.55 Å; less sure, for charge in r²SCAN's own bands, a rearranged joined cell and a rearranged bare slab)"], "bonding": "shortest distance across 2.76 Å (Sn–Cd, the film's atom first); contacts within 1.17 times their covalent radii and 0.7 Å of both atoms' shortest: Sn–Cd 3.9 per nm² at 2.76–3.08 Å, Ca–Se 3.9 per nm² at 2.99–3.08 Å, Sr–Se 4.6 per nm² at 3.02–3.28 Å, Ca–Cd 2.3 per nm² at 3.13–3.52 Å, Sr–Cd 3.9 per nm² at 3.35–3.65 Å", "structure": {"cell_A": [[8.657, 0.0, 0.0], [0.0, 14.994, 0.0], [0.0, 0.0, 60.48]], "symbols": "Cd Se Se Se Se Cd Cd Cd Cd Se Se Se Se Cd Cd Cd Cd Se Se Se Se Cd Cd Cd Cd Se Se Se Se Cd Cd Cd Cd Se Se Se Se Cd Cd Cd Cd Se Se Se Se Cd Cd Cd Cd Se Se Se Se Cd Cd Cd Cd Se Se Se Se Cd Cd Cd Cd Se Se Se Se Cd Cd Cd Cd Se Se Se Se Cd Cd Cd Cd Se Se Se Se Cd Cd Cd Cd Se Se Se Se Cd Cd Cd Cd Se Se Se Se Cd Cd Cd Cd Se Se Se Se Cd Cd Cd Sr Sn Ca Ca Sn Sr Sr Sn Ca Ca Sn Sr Sr Sn Ca Ca Sn Sr Sr Sn Ca Ca Sn Sr Sr Sn Ca Ca Sn Sr Sr Sn Ca Ca Sn Sr Sr Sn Ca Ca Sn Sr Sr Sn Ca Ca Sn Sr Sr Sn Ca Ca Sn Sr Sr Sn Ca Ca Sn Sr Sr Sn Ca Ca Sn Sr Sr Sn Ca Ca Sn Sr Sr Sn Ca Ca Sn Sr Sr Sn Ca Ca Sn Sr Sr Sn Ca Ca Sn Sr", "substrate_atoms": 112, "positions_from_the_learned_potential_A": [[6.49, 3.73, 6.71], [6.5, 1.34, 7.74], [4.42, 4.94, 7.75], [2.17, 1.25, 7.51], [8.56, 4.95, 7.73], [2.17, 6.24, 8.41], [4.15, 2.38, 8.71], [6.49, 6.46, 8.71], [0.19, 2.4, 8.71], [2.16, 6.25, 11.12], [4.32, 2.49, 11.33], [6.49, 6.26, 11.33], [0.01, 2.49, 11.33], [6.49, 1.25, 12.13], [4.33, 5.0, 12.13], [2.16, 1.25, 12.13], [0.0, 5.0, 12.13], [6.49, 1.25, 14.79], [4.33, 5.0, 14.79], [2.16, 1.25, 14.79], [0.0, 5.0, 14.79], [2.16, 6.25, 15.66], [4.33, 2.5, 15.66], [6.49, 6.25, 15.66], [0.0, 2.5, 15.66], [2.16, 6.25, 18.31], [4.33, 2.5, 18.31], [6.49, 6.25, 18.31], [0.0, 2.5, 18.31], [6.49, 1.25, 19.18], [4.33, 5.0, 19.18], [2.16, 1.25, 19.18], [0.0, 5.0, 19.18], [6.49, 1.25, 21.84], [4.33, 5.0, 21.84], [2.16, 1.25, 21.84], [0.0, 5.0, 21.84], [2.16, 6.25, 22.71], [4.33, 2.5, 22.71], [6.49, 6.25, 22.71], [0.0, 2.5, 22.71], [1.97, 6.25, 25.36], [4.4, 2.61, 25.34], [6.53, 6.21, 25.37], [8.6, 2.53, 25.53], [6.35, 1.18, 26.33], [4.26, 5.17, 26.12], [2.25, 1.26, 25.88], [8.59, 5.08, 26.59], [6.47, 1.01, 29.02], [3.8, 5.1, 28.65], [2.39, 1.2, 28.59], [8.16, 4.76, 29.26], [4.49, 2.73, 29.67], [5.13, 6.24, 30.61], [0.0, 2.33, 28.43], [2.16, 11.23, 6.71], [2.17, 8.84, 7.74], [0.09, 12.44, 7.75], [6.5, 8.74, 7.51], [4.24, 12.45, 7.73], [6.5, 13.73, 8.41], [8.48, 9.88, 8.71], [2.16, 13.95, 8.71], [4.52, 9.9, 8.71], [6.49, 13.74, 11.12], [8.65, 9.99, 11.33], [2.16, 13.75, 11.33], [4.34, 9.99, 11.33], [2.16, 8.75, 12.13], [8.66, 12.5, 12.13], [6.49, 8.75, 12.13], [4.33, 12.5, 12.13], [2.16, 8.75, 14.79], [8.66, 12.5, 14.79], [6.49, 8.75, 14.79], [4.33, 12.5, 14.79], [6.49, 13.74, 15.66], [8.66, 10.0, 15.66], [2.16, 13.74, 15.66], [4.33, 10.0, 15.66], [6.49, 13.74, 18.31], [8.66, 10.0, 18.31], [2.16, 13.74, 18.31], [4.33, 10.0, 18.31], [2.16, 8.75, 19.18], [8.66, 12.5, 19.18], [6.49, 8.75, 19.18], [4.33, 12.5, 19.18], [2.16, 8.75, 21.84], [8.66, 12.5, 21.84], [6.49, 8.75, 21.84], [4.33, 12.5, 21.84], [6.49, 13.74, 22.71], [8.66, 10.0, 22.71], [2.16, 13.74, 22.71], [4.33, 10.0, 22.71], [6.56, 13.77, 25.34], [8.6, 10.11, 25.51], [2.29, 13.69, 25.36], [4.29, 9.85, 25.35], [2.12, 8.69, 26.31], [0.07, 12.71, 26.32], [6.44, 8.66, 26.25], [4.46, 12.35, 26.08], [2.08, 8.83, 28.97], [0.34, 12.71, 29.04], [6.73, 8.39, 28.96], [5.02, 12.18, 28.64], [8.53, 10.19, 28.39], [3.08, 13.73, 29.48], [4.61, 9.86, 29.78], [1.48, 8.65, 53.77], [8.15, 6.15, 53.08], [4.98, 6.14, 52.96], [7.24, 8.65, 51.48], [3.97, 8.65, 51.18], [1.53, 6.15, 50.42], [5.86, 6.15, 49.1], [8.33, 8.65, 48.44], [2.97, 8.65, 48.01], [0.43, 6.15, 46.67], [3.73, 6.15, 46.24], [6.23, 8.65, 45.61], [1.9, 8.65, 44.25], [8.06, 6.15, 43.61], [4.76, 6.15, 43.19], [7.3, 8.65, 41.84], [4.0, 8.64, 41.41], [1.5, 6.14, 40.78], [5.83, 6.15, 39.42], [8.33, 8.65, 38.79], [2.97, 8.65, 38.36], [0.43, 6.15, 37.01], [3.73, 6.15, 36.59], [6.24, 8.7, 35.88], [1.82, 8.61, 34.61], [8.14, 6.17, 33.89], [4.94, 6.16, 33.77], [7.21, 8.61, 31.97], [4.02, 8.55, 32.19], [1.77, 6.18, 30.72], [1.48, 13.65, 53.77], [8.15, 11.14, 53.08], [4.98, 11.14, 52.96], [7.24, 13.64, 51.48], [3.97, 13.64, 51.18], [1.53, 11.15, 50.42], [5.86, 11.15, 49.1], [8.33, 13.65, 48.44], [2.97, 13.64, 48.01], [0.43, 11.15, 46.67], [3.73, 11.15, 46.24], [6.23, 13.65, 45.61], [1.9, 13.65, 44.25], [8.06, 11.15, 43.61], [4.76, 11.15, 43.19], [7.3, 13.64, 41.84], [4.0, 13.64, 41.41], [1.5, 11.14, 40.78], [5.83, 11.14, 39.42], [8.33, 13.65, 38.79], [2.97, 13.64, 38.36], [0.43, 11.15, 37.01], [3.73, 11.15, 36.59], [6.25, 13.66, 35.83], [1.73, 13.63, 34.67], [8.1, 11.11, 33.86], [4.92, 11.17, 33.53], [6.63, 13.54, 30.69], [3.75, 13.65, 32.19], [1.75, 11.09, 31.27], [1.48, 3.65, 53.77], [8.15, 1.15, 53.08], [4.98, 1.15, 52.96], [7.24, 3.65, 51.48], [3.97, 3.65, 51.18], [1.53, 1.15, 50.42], [5.86, 1.15, 49.1], [8.33, 3.65, 48.44], [2.97, 3.65, 48.01], [0.43, 1.15, 46.67], [3.73, 1.16, 46.24], [6.23, 3.65, 45.61], [1.9, 3.65, 44.25], [8.06, 1.15, 43.61], [4.76, 1.15, 43.19], [7.3, 3.65, 41.84], [4.0, 3.65, 41.41], [1.5, 1.14, 40.78], [5.83, 1.15, 39.42], [8.33, 3.65, 38.79], [2.97, 3.65, 38.36], [0.43, 1.15, 37.01], [3.73, 1.16, 36.59], [6.23, 3.58, 35.88], [1.85, 3.72, 34.64], [8.09, 1.23, 33.95], [4.96, 1.13, 33.49], [7.24, 3.73, 31.92], [3.99, 3.76, 32.22], [1.73, 1.17, 31.52]], "relaxed_positions_A": [[6.49, 3.73, 6.71], [6.5, 1.34, 7.74], [4.42, 4.94, 7.75], [2.17, 1.25, 7.51], [8.56, 4.95, 7.73], [2.17, 6.24, 8.41], [4.15, 2.38, 8.71], [6.49, 6.46, 8.71], [0.19, 2.4, 8.71], [2.16, 6.25, 11.12], [4.32, 2.49, 11.33], [6.49, 6.26, 11.33], [0.01, 2.49, 11.33], [6.49, 1.25, 12.13], [4.33, 5.0, 12.13], [2.16, 1.25, 12.13], [0.0, 5.0, 12.13], [6.49, 1.25, 14.79], [4.33, 5.0, 14.79], [2.16, 1.25, 14.79], [0.0, 5.0, 14.79], [2.16, 6.25, 15.66], [4.33, 2.5, 15.66], [6.49, 6.25, 15.66], [0.0, 2.5, 15.66], [2.16, 6.25, 18.31], [4.33, 2.5, 18.31], [6.49, 6.25, 18.31], [0.0, 2.5, 18.31], [6.49, 1.25, 19.18], [4.33, 5.0, 19.18], [2.16, 1.25, 19.18], [0.0, 5.0, 19.18], [6.49, 1.25, 21.84], [4.33, 5.0, 21.84], [2.16, 1.25, 21.84], [0.0, 5.0, 21.84], [2.16, 6.25, 22.71], [4.33, 2.5, 22.71], [6.49, 6.25, 22.71], [0.0, 2.5, 22.71], [1.96, 6.26, 25.34], [4.4, 2.63, 25.32], [6.54, 6.22, 25.35], [8.61, 2.52, 25.48], [6.37, 1.2, 26.32], [4.26, 5.2, 26.12], [2.26, 1.27, 25.92], [8.59, 5.05, 26.57], [6.46, 1.0, 28.98], [3.78, 5.08, 28.63], [2.4, 1.18, 28.6], [8.13, 4.76, 29.21], [4.49, 2.72, 29.66], [5.1, 6.18, 30.65], [0.02, 2.32, 28.53], [2.16, 11.23, 6.71], [2.17, 8.84, 7.74], [0.09, 12.44, 7.75], [6.5, 8.74, 7.51], [4.24, 12.45, 7.73], [6.5, 13.73, 8.41], [8.48, 9.88, 8.71], [2.16, 13.95, 8.71], [4.52, 9.9, 8.71], [6.49, 13.74, 11.12], [8.65, 9.99, 11.33], [2.16, 13.75, 11.33], [4.34, 9.99, 11.33], [2.16, 8.75, 12.13], [8.66, 12.5, 12.13], [6.49, 8.75, 12.13], [4.33, 12.5, 12.13], [2.16, 8.75, 14.79], [8.66, 12.5, 14.79], [6.49, 8.75, 14.79], [4.33, 12.5, 14.79], [6.49, 13.74, 15.66], [8.66, 10.0, 15.66], [2.16, 13.74, 15.66], [4.33, 10.0, 15.66], [6.49, 13.74, 18.31], [8.66, 10.0, 18.31], [2.16, 13.74, 18.31], [4.33, 10.0, 18.31], [2.16, 8.75, 19.18], [8.66, 12.5, 19.18], [6.49, 8.75, 19.18], [4.33, 12.5, 19.18], [2.16, 8.75, 21.84], [8.66, 12.5, 21.84], [6.49, 8.75, 21.84], [4.33, 12.5, 21.84], [6.49, 13.74, 22.71], [8.66, 10.0, 22.71], [2.16, 13.74, 22.71], [4.33, 10.0, 22.71], [6.56, 13.77, 25.32], [8.59, 10.11, 25.46], [2.3, 13.7, 25.34], [4.28, 9.86, 25.34], [2.09, 8.7, 26.31], [0.07, 12.7, 26.33], [6.44, 8.68, 26.27], [4.47, 12.36, 26.11], [2.09, 8.84, 28.95], [0.36, 12.72, 29.02], [6.7, 8.41, 28.95], [5.08, 12.18, 28.64], [8.52, 10.2, 28.45], [3.08, 13.7, 29.51], [4.58, 9.87, 29.78], [1.47, 8.65, 53.76], [8.14, 6.15, 53.06], [4.97, 6.15, 52.95], [7.23, 8.65, 51.47], [3.96, 8.65, 51.17], [1.52, 6.15, 50.41], [5.85, 6.15, 49.09], [8.32, 8.65, 48.43], [2.96, 8.65, 48.0], [0.43, 6.16, 46.66], [3.72, 6.16, 46.23], [6.22, 8.66, 45.6], [1.89, 8.66, 44.24], [8.05, 6.15, 43.6], [4.75, 6.15, 43.18], [7.29, 8.65, 41.83], [4.0, 8.65, 41.4], [1.5, 6.15, 40.77], [5.83, 6.15, 39.41], [8.32, 8.65, 38.77], [2.96, 8.65, 38.35], [0.43, 6.16, 37.0], [3.72, 6.16, 36.57], [6.23, 8.71, 35.92], [1.82, 8.61, 34.64], [8.15, 6.16, 33.83], [4.95, 6.15, 33.77], [7.2, 8.62, 31.98], [4.02, 8.54, 32.16], [1.75, 6.17, 30.71], [1.47, 13.65, 53.76], [8.14, 11.15, 53.06], [4.97, 11.15, 52.95], [7.23, 13.65, 51.47], [3.96, 13.65, 51.17], [1.52, 11.15, 50.41], [5.85, 11.15, 49.09], [8.32, 13.65, 48.43], [2.96, 13.65, 48.0], [0.43, 11.15, 46.66], [3.72, 11.16, 46.23], [6.22, 13.65, 45.6], [1.89, 13.65, 44.24], [8.05, 11.15, 43.6], [4.75, 11.15, 43.18], [7.29, 13.65, 41.83], [4.0, 13.65, 41.4], [1.5, 11.14, 40.77], [5.83, 11.15, 39.41], [8.32, 13.65, 38.77], [2.96, 13.65, 38.35], [0.43, 11.15, 37.0], [3.72, 11.16, 36.57], [6.25, 13.66, 35.88], [1.73, 13.64, 34.69], [8.08, 11.12, 33.83], [4.92, 11.16, 33.55], [6.66, 13.57, 30.77], [3.76, 13.65, 32.19], [1.73, 11.09, 31.3], [1.47, 3.65, 53.76], [8.14, 1.15, 53.06], [4.97, 1.15, 52.95], [7.23, 3.65, 51.47], [3.96, 3.65, 51.17], [1.52, 1.15, 50.41], [5.85, 1.16, 49.09], [8.32, 3.65, 48.43], [2.96, 3.65, 48.0], [0.43, 1.16, 46.66], [3.72, 1.16, 46.23], [6.22, 3.66, 45.6], [1.89, 3.66, 44.24], [8.05, 1.16, 43.6], [4.75, 1.16, 43.18], [7.29, 3.65, 41.83], [4.0, 3.65, 41.4], [1.5, 1.15, 40.77], [5.83, 1.15, 39.41], [8.32, 3.65, 38.77], [2.96, 3.65, 38.35], [0.43, 1.16, 37.0], [3.72, 1.16, 36.57], [6.22, 3.59, 35.92], [1.84, 3.71, 34.66], [8.07, 1.21, 33.92], [4.95, 1.13, 33.54], [7.24, 3.7, 31.93], [4.01, 3.75, 32.19], [1.74, 1.17, 31.54]], "largest_force_eV_per_A": 0.01}, "notes_on_the_results": {"warnings": ["The slab of CdSe carries a field, by which its levels are put 0.39 eV lower at the interface than in its middle. The values are less sure for that.", "CdSe's bare levels, and so the dipole, are those of its partly filled plane, and may be far from a real surface's. So may the line-up, where the crystals hardly bond.", "In r²SCAN's narrower gaps the two crystals' bands overlap, so charge that passes between them may make the offsets too small.", "The joined cell has rearranged, moving an atom of Cd in CdSe by 1.7 Å and an atom of Ca in SrCaSn by 1.5 Å, and another search could end elsewhere.", "The crystals have begun to react or mix, and the values include that. These atoms have lost at least half of their shortest bonds to their own crystal, and are bonded to the other: 1 Ca of SrCaSn (from Sn to Se)."]}, "run_times": ["structure search with the learned potential PET-MAD and D3 (202 atoms): 306 s on 16 vCPUs (AMD EPYC).", "r²SCAN+rVV10 potentials and edges of a bulk crystal in our DFT code, 2 runs (4 to 12 atoms): 6 to 11 s each on 16 vCPUs (AMD EPYC).", "HSE06 band edges of a bulk crystal in our DFT code, 2 runs (4 to 12 atoms): 14 to 26 s each on 16 vCPUs (AMD EPYC, Intel Xeon).", "r²SCAN+rVV10 relaxation of a slab in our DFT code, 5 runs (90 to 202 atoms): 141 to 2,335 s each on 16 vCPUs (Intel Xeon).", "r²SCAN+rVV10 single point of a slab in our DFT code, 2 runs (202 atoms): 386 to 717 s each on 60 vCPUs (Intel Xeon).", "r²SCAN+rVV10 single point of a slab in our DFT code, 3 runs (90 to 112 atoms): 223 to 495 s each on 16 vCPUs (Intel Xeon)."]}